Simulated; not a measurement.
{"subject": "Diffusion of the N vacancy along the (10-12) twin boundary of TaN (WC type)", "series": ["Vacancies, alone or with a guest, diffusing along the (10-12) twin boundary of TaN (WC type), in which the moving element changes", "Diffusion of the N vacancy along grain boundaries of TaN (WC type), in which the boundary changes"], "method": "Plane-wave PAW r²SCAN, at a cutoff of 510 eV, with no spin–orbit coupling, zero-point energy, tunnelling or entropy. The periodic cell has 176 sites and one defect, 8.3 Å from its images. Its size is fixed, as are the atoms at its second boundary, 14.3 Å away. The perfect crystal's cell has 128 sites, and meshes that are about as dense. A learned potential proposed the defect's forms and the hops between them, some of several atoms at once, within about 4.5 Å of the boundary. An optimiser of ours then relaxed on r²SCAN's forces the forms that might be lowest, and the forms and saddles of the lowest routes, aiming at 0.03 eV/Å, on 5 k-points and with a Gaussian smearing of 0.25 eV. Those runs had no spin. Hops in which atoms pass from site to site in a ring round the cell were left out. Each relaxed hop was traced from end to end, in steps that move no atom by more than about 1 Å, so a short one may have no points but its ends and its top. No frequencies were calculated. Each energy is a single point on 29 k-points, with a search for lower electronic states, extrapolated from a smearing of 0.15 eV. There the program solves a few k-points and interpolates to the rest, and the search's trials take a coarser mesh. The other methods are such single points on r²SCAN's deciding structures, on 29 k-points, scaled to their own volume of TaN: PBEsol (480 eV, lengths × 0.9954) and RPBE (480 eV, lengths × 1.0098). Lengths, charges and moments are r²SCAN's. A route is a chain of hops that carries the defect on without end, at least partly along the named direction, and its migration barrier is its highest point over that defect's lowest form. Of the host's atoms only N was sent from site to site, so forms and routes with antisites weren't sought, though any that turned up count. They could raise or lower the barrier. The clean boundary has the crystal's composition, and a strongly bound defect may mean that a real one doesn't. Each migration barrier counts from the lowest state in its own cell, so where the boundary binds the mover it can have a higher one than the crystal and still carry more.", "known_errors": "In random cases without a gap, a second search, twice as hard and on another potential, changed the easiest direction's value by 0.03 eV on average (2% of the mean value), and by over 0.1 eV in 4 of 32, and the other direction's by 0.02 eV on average (1% of the mean value), and by over 0.1 eV in 3 of 32. In tests, mostly of metals' grain boundaries, a new search in a cell of about twice the area changed the easiest direction's value by 0.15 eV on average (8% of the mean value), and by over 0.1 eV in 7 of 12, and the other direction's by 0.13 eV on average (6% of the mean value), and by over 0.1 eV in 3 of 11. One ordered boundary or interface at 0 K isn't a real one, which is more disordered and has many routes.", "lab_check": "Too few measurements could be compared to pass or fail our migration barriers in conducting compounds. The mean error of r²SCAN was 1.56 eV for 3 loosely measured activation energies of guests in films of TiN (205% of their size, with all of ours too high). Such measurements disagree widely, and a film may have open gaps between its grains.", "clean_boundary": {"method": "r²SCAN", "crystal": "WC type", "disorientation_deg": 82.25, "energy_J_m2": 1.331, "excess_volume_A": 0.49, "work_of_separation_J_m2": 5.27, "roomiest_hole_radius_A": 2.19, "roomiest_hole_radius_in_the_bulk_A": 1.84, "repeat_in_coincidence_cells": 1, "found_by": "A search of 13,492 trials on interatomic potentials, ranked by the learned PET-MAD, varied the grains' slide, the boundary's number of atoms and its repeat, at the crystal's composition. r²SCAN relaxed the lowest candidates, and this is the lowest of those that ended soundly, or the simplest that ties with it."}, "in_the_perfect_crystal": [{"defect": "the N vacancy", "searched": {"PET-MAD": {"starts": 5, "forms": 2, "paths": 7}, "r²SCAN": {"forms": 2, "paths": 1}}, "forms": [{"form": "A", "emptiest_N_site_before_it_was_emptied": {"neighbours_A": {"Ta": [2.23, 2.23, 2.23, 2.23, 2.23, 2.23]}, "next_atom_beyond_those_A": 2.88, "Voronoi_volume_A3": 10.8}, "nearest_atom_to_that_site_now_A": 2.24, "over_the_lowest_form_eV": {"r²SCAN": 0.0}}, {"form": "B", "emptiest_N_site_before_it_was_emptied": {"neighbours_A": {"Ta": [2.23, 2.23, 2.23, 2.23, 2.23, 2.23]}, "next_atom_beyond_those_A": 2.88, "Voronoi_volume_A3": 10.8}, "nearest_atom_to_that_site_now_A": 2.21, "host_atoms_well_off_their_sites": 1, "over_the_lowest_form_eV": {"r²SCAN": 6.83}}], "main_hops": [{"hop": 1, "between_forms": ["A", "A"], "atoms_that_move_A": [["N", 2.92]], "N_at_the_top": {"neighbours_A": {"Ta": [2.04, 2.04, 2.23, 2.24, 2.45, 2.45], "N": [2.24]}, "next_atom_beyond_those_A": 3.07, "Voronoi_volume_A3": 11.2, "Bader_charge_e": -1.74}, "top_over_its_two_ends_eV": {"r²SCAN": [4.31, 4.31]}, "top_over_the_lowest_form_eV": {"r²SCAN": 4.31}}], "lowest_route_in_any_direction": {"hops_in_a_repeat": 1, "repeat_A": 2.94, "highest_hop": 1, "migration_barrier_eV": {"r²SCAN": 4.31, "PBEsol": 3.9, "RPBE": 3.77}}}], "at_the_boundary": [{"defect": "the N vacancy", "searched": {"PET-MAD": {"starts": 35, "forms": 13, "paths": 165}, "r²SCAN": {"forms": 9, "paths": 4, "further_tops_looked_at": 2}}, "forms": [{"form": "A", "emptiest_N_site_before_it_was_emptied": {"height_A": 1.75, "neighbours_A": {"Ta": [2.04, 2.04, 2.14, 2.14, 2.26]}, "next_atom_beyond_those_A": 2.68, "Voronoi_volume_A3": 10.3}, "nearest_atom_to_that_site_now_A": 1.99, "over_the_lowest_form_eV": {"r²SCAN": 0.0}}, {"form": "B", "emptiest_N_site_before_it_was_emptied": {"height_A": 0.2, "neighbours_A": {"Ta": [2.12, 2.14, 2.14, 2.29, 2.29]}, "next_atom_beyond_those_A": 2.7, "Voronoi_volume_A3": 11.2}, "nearest_atom_to_that_site_now_A": 2.11, "over_the_lowest_form_eV": {"r²SCAN": 0.02}}, {"form": "C", "emptiest_N_site_before_it_was_emptied": {"height_A": 2.82, "neighbours_A": {"Ta": [2.14, 2.14, 2.22, 2.25, 2.25]}, "next_atom_beyond_those_A": 2.8, "Voronoi_volume_A3": 11.7}, "nearest_atom_to_that_site_now_A": 2.17, "over_the_lowest_form_eV": {"r²SCAN": 0.29}}, {"form": "D", "emptiest_N_site_before_it_was_emptied": {"height_A": 1.61, "neighbours_A": {"Ta": [2.11, 2.12, 2.12, 2.13, 2.13]}, "next_atom_beyond_those_A": 2.7, "Voronoi_volume_A3": 11.1}, "nearest_atom_to_that_site_now_A": 2.09, "over_the_lowest_form_eV": {"r²SCAN": 0.52}}, {"form": "E", "emptiest_N_site_before_it_was_emptied": {"height_A": 2.75, "neighbours_A": {"Ta": [2.21, 2.24, 2.24, 2.26, 2.27, 2.27]}, "next_atom_beyond_those_A": 2.86, "Voronoi_volume_A3": 11.0}, "nearest_atom_to_that_site_now_A": 2.2, "over_the_lowest_form_eV": {"r²SCAN": 0.99}}, {"form": "F", "emptiest_N_site_before_it_was_emptied": {"height_A": 4.01, "neighbours_A": {"Ta": [2.2, 2.21, 2.21, 2.23, 2.23, 2.37]}, "next_atom_beyond_those_A": 2.7, "Voronoi_volume_A3": 10.8}, "nearest_atom_to_that_site_now_A": 2.19, "over_the_lowest_form_eV": {"r²SCAN": 1.11}}, {"form": "G", "emptiest_N_site_before_it_was_emptied": {"height_A": 0.2, "neighbours_A": {"Ta": [2.12, 2.14, 2.14, 2.29, 2.29]}, "next_atom_beyond_those_A": 2.7, "Voronoi_volume_A3": 11.2}, "nearest_atom_to_that_site_now_A": 2.14, "host_atoms_well_off_their_sites": 1, "over_the_lowest_form_eV": {"r²SCAN": 1.3}}, {"form": "H", "emptiest_N_site_before_it_was_emptied": {"height_A": 4.03, "neighbours_A": {"Ta": [2.22, 2.22, 2.23, 2.23, 2.25, 2.25]}, "next_atom_beyond_those_A": 2.68, "Voronoi_volume_A3": 10.8}, "nearest_atom_to_that_site_now_A": 2.22, "over_the_lowest_form_eV": {"r²SCAN": 1.44}}], "main_hops": [{"hop": 1, "between_forms": ["B", "B"], "atoms_that_move_A": [["N", 2.94]], "N_at_the_top": {"height_A": 0.67, "neighbours_A": {"Ta": [1.9, 2.02, 2.13, 2.42], "N": [2.38]}, "next_atom_beyond_those_A": 2.85, "Voronoi_volume_A3": 13.2, "Bader_charge_e": -1.66}, "top_over_its_two_ends_eV": {"r²SCAN": [2.49, 2.49]}, "top_over_the_lowest_form_eV": {"r²SCAN": 2.51}}, {"hop": 2, "between_forms": ["B", "D"], "atoms_that_move_A": [["N", 2.7]], "N_at_the_top": {"height_A": 1.01, "neighbours_A": {"Ta": [2.04, 2.04]}, "next_atom_beyond_those_A": 2.51, "Voronoi_volume_A3": 13.5, "Bader_charge_e": -1.5}, "top_over_its_two_ends_eV": {"r²SCAN": [2.85, 2.36]}, "top_over_the_lowest_form_eV": {"r²SCAN": 2.88}}, {"hop": 3, "between_forms": ["G", "D"], "atoms_that_move_A": [["N", 2.51]], "N_at_the_top": {"height_A": 0.11, "neighbours_A": {"Ta": [1.93, 1.93, 2.01]}, "next_atom_beyond_those_A": 2.72, "Voronoi_volume_A3": 14.1, "Bader_charge_e": -1.67}, "top_over_its_two_ends_eV": {"r²SCAN": [2.35, 3.14]}, "top_over_the_lowest_form_eV": {"r²SCAN": 3.65}}, {"hop": 4, "between_forms": ["B", "G"], "atoms_that_move_A": [["N", 2.17]], "N_at_the_top": {"height_A": 0.57, "neighbours_A": {"Ta": [2.0, 2.01, 2.09]}, "next_atom_beyond_those_A": 2.64, "Voronoi_volume_A3": 12.8, "Bader_charge_e": -1.64}, "top_over_its_two_ends_eV": {"r²SCAN": [3.92, 2.64]}, "top_over_the_lowest_form_eV": {"r²SCAN": 3.94}}], "lowest_route_along_[1-210]": {"hops_in_a_repeat": 1, "repeat_A": {"[1-210]": 2.94, "[10-1-1]": 0.0}, "highest_hop": 1, "migration_barrier_eV": {"r²SCAN": 2.51, "PBEsol": 2.49, "RPBE": 2.23}}, "lowest_route_along_[10-1-1]": {"hops_in_a_repeat": 3, "repeat_A": {"[1-210]": 0.0, "[10-1-1]": 5.85}, "highest_hop": 4, "migration_barrier_eV": {"r²SCAN": 3.94, "PBEsol": 3.72, "RPBE": 3.52}}}], "result": {"in the perfect crystal": {"migration_barrier_eV": {"r²SCAN": 4.31, "PBEsol": 3.9, "RPBE": 3.77}}, "along [1-210]": {"migration_barrier_eV": {"r²SCAN": 2.51, "PBEsol": 2.49, "RPBE": 2.23}}, "along [10-1-1]": {"migration_barrier_eV": {"r²SCAN": 3.94, "PBEsol": 3.72, "RPBE": 3.52}}, "segregation_energy_eV_negative_if_bound": {"r²SCAN": -1.92, "PBEsol": -1.79, "RPBE": -1.72}, "easiest_top_over_the_lowest_state_in_the_perfect_crystal_eV": {"r²SCAN": 0.59, "PBEsol": 0.71, "RPBE": 0.51}, "easiest_direction_less_the_perfect_crystal_eV": {"r²SCAN": -1.81, "PBEsol": -1.4, "RPBE": -1.54}, "agreement": "The methods agree on the sign. In r²SCAN, PBEsol and RPBE the migration barrier is lower along the boundary. They span 0.41 eV, or 23% of the largest.", "with_the_segregation_energy_counted": {"about": "That difference plus the segregation energy is the change in the activation energy of the flux that this defect carries, while it's dilute and in equilibrium with the perfect crystal. A strongly bound one soon fills its sites, and then gains less. Another defect may carry more.", "easiest_direction_less_the_perfect_crystal_eV": {"r²SCAN": -3.73, "PBEsol": -3.19, "RPBE": -3.26}, "agreement": "The methods agree on the sign. In r²SCAN, PBEsol and RPBE that flux has a lower activation energy along the boundary. They span 0.54 eV, or 14% of the largest."}, "log10_rates": {"about": "The common logarithm of (kT/h) exp(−E/kT), per second, with that migration barrier as E. The prefactor is assumed, and entropies and correlation are left out, so it may be off by a few powers of ten. It's for a defect that is already there.", "at_100_C": {"easiest direction": {"r²SCAN": -21.0, "PBEsol": -20.7, "RPBE": -17.2, "spread": 3.8}, "perfect crystal": {"r²SCAN": -45.3, "PBEsol": -39.8, "RPBE": -38.0, "spread": 7.3}}, "at_400_C": {"easiest direction": {"r²SCAN": -5.6, "PBEsol": -5.5, "RPBE": -3.5, "spread": 2.1}, "perfect crystal": {"r²SCAN": -19.1, "PBEsol": -16.1, "RPBE": -15.1, "spread": 4.0}}}}, "structures": {"of": "the N vacancy, at the boundary, relaxed in r²SCAN", "cell_A": [[5.873, 5.8473, 0.0], [-5.873, 5.8473, 0.0], [0.0, 0.0, 28.5803]], "boundary_at_z_A": 14.29, "symbols": "Ta Ta Ta Ta Ta Ta Ta Ta Ta Ta Ta Ta N N N N N N N N N N N N Ta Ta Ta Ta Ta Ta Ta Ta Ta Ta Ta Ta Ta Ta Ta Ta Ta Ta Ta Ta Ta Ta Ta Ta Ta Ta Ta Ta Ta Ta Ta Ta Ta Ta Ta Ta Ta Ta Ta Ta Ta Ta Ta Ta Ta Ta Ta Ta Ta Ta Ta Ta Ta Ta Ta Ta Ta Ta Ta Ta Ta Ta Ta Ta Ta Ta Ta Ta Ta Ta Ta Ta Ta Ta Ta Ta N N N N N N N N N N N N N N N N N N N N N N N N N N N N N N N N N N N N N N N N N N N N N N N N N N N N N N N N N N N N N N N N N N N N N N N N N N N", "lowest_form_A": [[-1.47, 10.4, 0.21], [-2.94, 7.7, 1.79], [-1.47, 7.28, 27.57], [1.47, 4.55, 0.21], [0.0, 1.85, 1.79], [1.47, 1.44, 27.57], [1.47, 10.4, 0.21], [-0.0, 7.7, 1.79], [1.47, 7.28, 27.57], [4.4, 10.4, 0.21], [2.94, 7.7, 1.79], [4.4, 7.28, 27.57], [-2.94, 6.3, 0.2], [-2.94, 9.8, 1.61], [-1.47, 10.99, 26.83], [0.0, 0.46, 0.2], [-0.0, 3.95, 1.61], [1.47, 5.14, 26.83], [-0.0, 6.3, 0.2], [-0.0, 9.8, 1.61], [1.47, 10.99, 26.83], [2.94, 6.3, 0.2], [2.94, 9.8, 1.61], [4.4, 10.99, 26.83], [-1.47, 9.99, 3.15], [-2.94, 6.38, 4.39], [-1.47, 8.59, 5.66], [-2.94, 10.81, 6.92], [-1.47, 7.18, 8.18], [-2.94, 9.38, 9.44], [-1.47, 11.6, 10.66], [-2.94, 8.01, 12.0], [-1.47, 10.3, 13.28], [-1.47, 7.04, 14.48], [-2.93, 9.84, 16.06], [-1.47, 7.56, 17.42], [-2.94, 11.16, 18.66], [-1.47, 8.95, 19.94], [-2.94, 6.74, 21.19], [-1.47, 10.37, 22.44], [-2.94, 8.16, 23.71], [-1.47, 5.95, 24.95], [-2.94, 9.55, 26.25], [1.47, 4.14, 3.15], [0.0, 0.53, 4.39], [1.47, 2.75, 5.66], [-0.0, 4.96, 6.92], [1.47, 1.33, 8.17], [-0.0, 3.54, 9.43], [1.45, 5.76, 10.67], [0.0, 2.13, 11.95], [1.48, 4.39, 13.27], [1.49, 1.31, 14.48], [0.0, 4.0, 16.07], [1.47, 1.71, 17.42], [0.0, 5.32, 18.66], [1.47, 3.1, 19.94], [0.0, 0.89, 21.19], [1.47, 4.52, 22.45], [0.0, 2.31, 23.71], [1.47, 0.1, 24.95], [0.0, 3.71, 26.25], [1.47, 9.99, 3.15], [0.0, 6.38, 4.39], [1.47, 8.59, 5.66], [0.0, 10.81, 6.92], [1.47, 7.18, 8.17], [-0.0, 9.38, 9.44], [1.49, 11.61, 10.67], [0.0, 8.01, 12.0], [1.46, 10.24, 13.27], [1.45, 7.16, 14.48], [-0.0, 9.84, 16.06], [1.46, 7.56, 17.42], [0.0, 11.16, 18.66], [1.47, 8.95, 19.94], [0.0, 6.74, 21.19], [1.47, 10.37, 22.45], [0.0, 8.16, 23.71], [1.47, 5.95, 24.95], [0.0, 9.55, 26.25], [4.4, 9.99, 3.15], [2.94, 6.38, 4.39], [4.4, 8.6, 5.66], [2.94, 10.81, 6.92], [4.4, 7.18, 8.16], [2.94, 9.39, 9.43], [4.4, 11.59, 10.7], [2.94, 7.98, 11.95], [4.4, 10.17, 13.27], [4.4, 7.17, 14.5], [2.93, 9.85, 16.07], [4.4, 7.56, 17.43], [2.94, 11.16, 18.66], [4.4, 8.95, 19.94], [2.94, 6.74, 21.19], [4.4, 10.37, 22.45], [2.94, 8.16, 23.71], [4.4, 5.95, 24.95], [2.94, 9.55, 26.25], [-1.47, 6.34, 2.82], [-2.94, 8.55, 4.01], [-1.47, 10.77, 5.25], [-2.93, 7.14, 6.51], [-1.47, 9.36, 7.76], [-2.94, 11.57, 9.01], [-1.47, 7.95, 10.29], [-2.94, 10.17, 11.55], [-2.94, 11.26, 14.48], [-2.93, 7.74, 15.88], [-1.47, 11.21, 17.1], [-2.93, 9.0, 18.28], [-1.47, 6.77, 19.52], [-2.94, 10.4, 20.78], [-1.47, 8.19, 22.04], [-2.94, 5.97, 23.29], [-1.47, 9.6, 24.54], [-2.94, 7.38, 25.83], [1.47, 0.49, 2.83], [0.0, 2.7, 4.01], [1.47, 4.93, 5.24], [0.0, 1.29, 6.5], [1.47, 3.51, 7.76], [-0.0, 5.73, 9.02], [1.46, 2.1, 10.26], [-0.01, 4.32, 11.56], [1.47, 0.71, 12.54], [-0.04, 5.38, 14.43], [0.0, 1.91, 15.9], [1.47, 5.36, 17.1], [0.0, 3.15, 18.29], [1.47, 0.92, 19.52], [0.0, 4.56, 20.78], [1.47, 2.34, 22.04], [0.0, 0.12, 23.29], [1.47, 3.75, 24.54], [0.0, 1.54, 25.83], [1.47, 6.34, 2.82], [0.0, 8.55, 4.01], [1.47, 10.77, 5.24], [-0.0, 7.14, 6.51], [1.47, 9.36, 7.76], [0.0, 11.57, 9.01], [1.47, 7.95, 10.26], [0.0, 10.17, 11.55], [1.46, 6.56, 12.54], [0.01, 11.26, 14.48], [-0.01, 7.74, 15.88], [1.47, 11.21, 17.1], [-0.0, 9.0, 18.28], [1.47, 6.77, 19.52], [0.0, 10.4, 20.78], [1.47, 8.19, 22.04], [0.0, 5.97, 23.29], [1.47, 9.6, 24.54], [0.0, 7.38, 25.83], [4.4, 6.34, 2.83], [2.94, 8.55, 4.01], [4.4, 10.78, 5.24], [2.94, 7.14, 6.5], [4.4, 9.36, 7.76], [2.94, 11.58, 9.02], [4.4, 7.94, 10.25], [2.95, 10.17, 11.56], [4.4, 6.56, 12.54], [2.97, 11.23, 14.43], [2.94, 7.75, 15.9], [4.4, 11.21, 17.1], [2.94, 9.0, 18.29], [4.41, 6.77, 19.52], [2.94, 10.4, 20.78], [4.4, 8.19, 22.04], [2.94, 5.97, 23.29], [4.4, 9.6, 24.54], [2.94, 7.38, 25.83]], "top_of_the_easiest_route_A": [[-1.47, 10.4, 0.21], [-2.94, 7.7, 1.79], [-1.47, 7.28, 27.57], [1.47, 4.55, 0.21], [0.0, 1.85, 1.79], [1.47, 1.44, 27.57], [1.47, 10.4, 0.21], [0.0, 7.7, 1.79], [1.47, 7.28, 27.57], [4.4, 10.4, 0.21], [2.94, 7.7, 1.79], [4.4, 7.28, 27.57], [-2.94, 6.3, 0.2], [-2.94, 9.8, 1.61], [-1.47, 10.99, 26.83], [0.0, 0.46, 0.2], [0.0, 3.95, 1.61], [1.47, 5.14, 26.83], [0.0, 6.3, 0.2], [0.0, 9.8, 1.61], [1.47, 10.99, 26.83], [2.94, 6.3, 0.2], [2.94, 9.8, 1.61], [4.4, 10.99, 26.83], [-1.47, 9.97, 3.14], [-2.94, 6.36, 4.37], [-1.47, 8.57, 5.64], [-2.94, 10.78, 6.89], [-1.47, 7.14, 8.14], [-2.94, 9.35, 9.4], [-1.47, 11.56, 10.63], [-2.93, 7.93, 11.93], [-1.49, 10.24, 13.15], [-1.46, 6.94, 14.52], [-2.95, 9.92, 16.18], [-1.46, 7.62, 17.44], [-2.94, 11.2, 18.74], [-1.47, 8.97, 19.96], [-2.93, 6.76, 21.2], [-1.47, 10.38, 22.47], [-2.94, 8.17, 23.72], [-1.47, 5.95, 24.96], [-2.94, 9.56, 26.25], [1.47, 4.13, 3.14], [0.0, 0.51, 4.37], [1.47, 2.72, 5.64], [-0.0, 4.93, 6.89], [1.47, 1.29, 8.14], [0.0, 3.5, 9.4], [1.47, 5.71, 10.66], [0.0, 2.08, 11.92], [1.36, 4.38, 13.26], [1.5, 1.39, 14.45], [-0.01, 4.0, 16.08], [1.47, 1.72, 17.43], [-0.0, 5.34, 18.68], [1.46, 3.12, 19.96], [0.0, 0.91, 21.22], [1.47, 4.54, 22.46], [0.0, 2.33, 23.73], [1.47, 0.11, 24.96], [0.0, 3.71, 26.25], [1.47, 9.97, 3.14], [0.0, 6.36, 4.37], [1.47, 8.57, 5.64], [-0.0, 10.78, 6.89], [1.47, 7.14, 8.14], [-0.0, 9.35, 9.4], [1.46, 11.55, 10.64], [-0.02, 7.92, 11.92], [1.51, 10.24, 13.27], [1.41, 7.43, 14.42], [-0.0, 9.99, 16.12], [1.46, 7.57, 17.42], [0.01, 11.19, 18.74], [1.48, 8.97, 19.95], [-0.0, 6.76, 21.2], [1.47, 10.38, 22.46], [0.0, 8.17, 23.72], [1.47, 5.95, 24.96], [0.0, 9.56, 26.25], [4.4, 9.98, 3.14], [2.94, 6.36, 4.37], [4.4, 8.57, 5.64], [2.94, 10.78, 6.89], [4.4, 7.14, 8.14], [2.94, 9.35, 9.4], [4.4, 11.55, 10.63], [2.94, 7.93, 11.91], [4.39, 10.22, 13.23], [4.44, 7.31, 14.46], [2.95, 9.85, 16.08], [4.4, 7.56, 17.44], [2.94, 11.19, 18.67], [4.4, 8.97, 19.95], [2.94, 6.76, 21.22], [4.4, 10.38, 22.46], [2.94, 8.17, 23.73], [4.4, 5.96, 24.96], [2.94, 9.56, 26.25], [-1.47, 6.33, 2.81], [-2.94, 8.53, 3.99], [-1.47, 10.75, 5.23], [-2.94, 7.11, 6.48], [-1.47, 9.33, 7.74], [-2.94, 11.54, 8.98], [-1.47, 7.9, 10.23], [-2.94, 10.12, 11.49], [-1.47, 6.5, 12.51], [-2.9, 7.81, 15.89], [-1.45, 11.24, 17.3], [-2.94, 9.03, 18.3], [-1.47, 6.8, 19.53], [-2.94, 10.42, 20.81], [-1.47, 8.2, 22.05], [-2.94, 5.98, 23.3], [-1.47, 9.61, 24.55], [-2.94, 7.39, 25.83], [1.47, 0.48, 2.81], [-0.0, 2.68, 3.99], [1.47, 4.9, 5.23], [-0.0, 1.26, 6.48], [1.47, 3.48, 7.74], [0.0, 5.69, 8.98], [1.47, 2.06, 10.24], [-0.0, 4.26, 11.5], [1.45, 0.66, 12.55], [0.02, 5.39, 14.5], [0.02, 1.84, 15.91], [1.48, 5.36, 17.14], [-0.0, 3.16, 18.3], [1.48, 0.95, 19.54], [-0.0, 4.58, 20.79], [1.47, 2.36, 22.05], [0.0, 0.14, 23.3], [1.47, 3.76, 24.55], [0.0, 1.54, 25.84], [1.47, 6.33, 2.81], [-0.0, 8.53, 3.99], [1.47, 10.75, 5.23], [-0.0, 7.11, 6.48], [1.47, 9.33, 7.74], [0.0, 11.54, 8.98], [1.46, 7.9, 10.24], [0.0, 10.12, 11.49], [1.49, 6.52, 12.59], [-1.61, 10.79, 14.96], [-0.05, 7.85, 15.88], [1.46, 11.21, 17.12], [0.01, 9.03, 18.3], [1.46, 6.8, 19.54], [0.0, 10.42, 20.81], [1.47, 8.2, 22.05], [0.0, 5.98, 23.3], [1.47, 9.61, 24.55], [0.0, 7.39, 25.83], [4.4, 6.33, 2.81], [2.94, 8.53, 3.99], [4.4, 10.75, 5.23], [2.94, 7.11, 6.48], [4.4, 9.33, 7.74], [2.93, 11.54, 8.98], [4.4, 7.9, 10.24], [2.93, 10.11, 11.5], [4.4, 6.49, 12.57], [2.92, 11.24, 14.5], [2.92, 7.67, 15.88], [4.41, 11.25, 17.09], [2.94, 9.01, 18.28], [4.4, 6.8, 19.57], [2.94, 10.42, 20.79], [4.4, 8.21, 22.06], [2.94, 5.98, 23.3], [4.4, 9.61, 24.55], [2.94, 7.39, 25.84]]}, "run_times": ["search for forms and paths on the learned potential PET-MAD (175 atoms): 1,122 s on 16 vCPUs (AMD EPYC).", "r²SCAN relaxations of forms, paths and saddles in the DFT code, in which at least one calculation stopped for want of memory, 14 runs: 511 to 1,685 s each on 8 vCPUs (AMD EPYC, Intel Xeon).", "r²SCAN relaxations of forms, paths and saddles in the DFT code, 14 runs (175 atoms): 600 to 8,637 s each on 16 vCPUs (AMD EPYC, Intel Xeon, Intel Xeon 6975P-C).", "search for forms and paths on the learned potential PET-MAD, 7 runs (127 to 175 atoms): 3 to 1,782 s each on 8 vCPUs (AMD EPYC, Intel Xeon).", "r²SCAN single point, with a search for lower electronic states, in the DFT code, 13 runs (127 to 175 atoms): 55 to 101 s each on one H100.", "PBEsol stresses of the perfect crystal, for its lattice, in the DFT code (2 atoms): 7 s on 16 vCPUs (AMD EPYC).", "PBEsol single point, with a search for lower electronic states, in the DFT code, 4 runs (175 atoms): 42 to 61 s each on one H100.", "RPBE stresses of the perfect crystal, for its lattice, in the DFT code (2 atoms): 10 s on 16 vCPUs (AMD EPYC).", "RPBE single point, with a search for lower electronic states, in the DFT code, 4 runs (175 atoms): 39 to 52 s each on one H100.", "r²SCAN single point, with a search for lower electronic states, in the DFT code, 4 runs (127 to 176 atoms): 468 to 1,677 s each on 16 vCPUs (AMD EPYC, Intel Xeon, Intel Xeon 6975P-C).", "PBEsol single point, with a search for lower electronic states, in the DFT code, 4 runs (127 to 176 atoms): 308 to 1,180 s each on 16 vCPUs (AMD EPYC, Intel Xeon, Intel Xeon 6975P-C).", "RPBE single point, with a search for lower electronic states, in the DFT code, 4 runs (127 to 176 atoms): 261 to 1,127 s each on 16 vCPUs (AMD EPYC, Intel Xeon, Intel Xeon 6975P-C).", "r²SCAN relaxations of forms, paths and saddles in the DFT code, 3 runs (127 atoms): 1,222 to 2,364 s each on 8 vCPUs (AMD EPYC, AMD EPYC 9755, Intel Xeon)."]}